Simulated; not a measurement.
{"series": "Single impacts of Xe on bare Pt(111), at 45° from the normal, aimed at point 21 of an evenly scattered sequence", "what_changes": "the impact's energy", "about": "These values are gathered from the members' own records, and the series may have further members that aren't given here. A pair of members is compared in the methods that have both. The methods disagree on it if two put it in opposite orders, each by more than any stated margin, and it's otherwise too close to tell if one is within that margin. Signs are counted likewise. A percentage is null where the mean size is within the margin. Agreement between methods doesn't show that they're right.", "quantities": [{"quantity": "the share of its energy that the projectile takes away, in %", "methods_and_checks": ["Each value is from one trajectory of a neutral atom into a slab at rest, by Born–Oppenheimer dynamics in VASP in the functional that is named. In r²SCAN this method passed our check against measured scattering and trapping of noble gases on Pt and W, which doesn't test damage or sputtering. The periodic cells are small, which can change what leaves and the damage. Such cells were tested against much larger ones with Ar, on a learned potential. Where either cell lost an atom off its top, both lost as many in about 70%. The counts of broken bonds differed by 28% of their mean. Bonds are judged by distance."], "members": [{"member": "4 eV", "note": "In r²SCAN: The Xe is reflected, and keeps 2.73 eV (68.3% of its energy). Nothing else leaves within 503 fs. No bond is left broken or new.", "r²SCAN": 68.3}, {"member": "6.8 eV", "note": "In r²SCAN: The Xe is reflected, and keeps 4.62 eV (68.0% of its energy). Nothing else leaves within 415 fs. No bond is left broken or new.", "r²SCAN": 68.0}, {"member": "14.3 eV", "note": "In r²SCAN: The Xe is reflected, and keeps 8.57 eV (59.9% of its energy). Nothing else leaves within 308 fs. No bond is left broken or new.", "r²SCAN": 59.9}]}, {"quantity": "the projectile's greatest depth beneath the host's highest atom, in Å", "methods_and_checks": ["Each value is from one trajectory of a neutral atom into a slab at rest, by Born–Oppenheimer dynamics in VASP in the functional that is named. In r²SCAN this method passed our check against measured scattering and trapping of noble gases on Pt and W, which doesn't test damage or sputtering."], "members": [{"member": "4 eV", "r²SCAN": -2.15}, {"member": "6.8 eV", "r²SCAN": -2.01}, {"member": "14.3 eV", "r²SCAN": -1.75}]}, {"quantity": "the greatest kinetic energy of any of the slab's atoms, in eV", "methods_and_checks": ["Each value is from one trajectory of a neutral atom into a slab at rest, by Born–Oppenheimer dynamics in VASP in the functional that is named. In r²SCAN this method passed our check against measured scattering and trapping of noble gases on Pt and W, which doesn't test damage or sputtering."], "members": [{"member": "4 eV", "r²SCAN": 0.58}, {"member": "6.8 eV", "r²SCAN": 1.05}, {"member": "14.3 eV", "r²SCAN": 2.07}]}, {"quantity": "the potential energy at the step with the greatest force on the projectile, in eV", "methods_and_checks": ["Single points in VASP on structures from one r²SCAN trajectory for each member, counted from the slab at rest and the projectile far away. All the methods share those structures, and what an impact leaves is partly chance, so their agreement doesn't make a jump between members a trend. No such energy has been checked against a measurement."], "members": [{"member": "4 eV", "r²SCAN": 1.38, "r²SCAN+rVV10": 1.08, "PBEsol": 1.01, "RPBE": 2.08}, {"member": "6.8 eV", "r²SCAN": 2.12, "r²SCAN+rVV10": 1.81, "PBEsol": 1.69, "RPBE": 2.85}, {"member": "14.3 eV", "r²SCAN": 3.75, "r²SCAN+rVV10": 3.43, "PBEsol": 3.21, "RPBE": 4.55}], "agreement": {"margin": 0.2, "all methods": {"on_each_member's_sign": {"agree": 3, "disagree": 0}, "on_each_pair's_order": {"agree": 3, "disagree": 0}}, "r²SCAN+rVV10 against r²SCAN": {"on_each_member's_sign": {"agree": 3, "disagree": 0}, "on_each_pair's_order": {"agree": 3, "disagree": 0}, "mean_difference": -0.31, "mean_absolute_difference_as_percent_of_the_mean_size": 12.8, "mean_absolute_difference_in_changes_between_members_as_percent_of_their_mean_size": 0.8}, "PBEsol against r²SCAN": {"on_each_member's_sign": {"agree": 3, "disagree": 0}, "on_each_pair's_order": {"agree": 3, "disagree": 0}, "mean_difference": -0.447, "mean_absolute_difference_as_percent_of_the_mean_size": 18.5, "mean_absolute_difference_in_changes_between_members_as_percent_of_their_mean_size": 7.2}, "RPBE against r²SCAN": {"on_each_member's_sign": {"agree": 3, "disagree": 0}, "on_each_pair's_order": {"agree": 3, "disagree": 0}, "mean_difference": 0.743, "mean_absolute_difference_as_percent_of_the_mean_size": 30.8, "mean_absolute_difference_in_changes_between_members_as_percent_of_their_mean_size": 4.2}}}]}